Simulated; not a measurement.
{"material": "I-42d SiO₂(110) on P2₁/m ZrSe₃(001)", "family": "junctions of semiconductors and insulators", "design": {"substrate": "ZrSe3", "film": "SiO2 I-42d", "fit": 1}, "method": "One abrupt interface between two stoichiometric slabs in vacuum, at 0 K, with the film strained to the substrate. Indices are on the axes of each space group's standard setting. Each crystal was relaxed beforehand in r²SCAN+rVV10 in VASP. The learned potential PET-MAD ranked its faces and endings, and with D3 chose the arrangement, and but for magnetic metals and some other magnets set the film's thinning and inner displacements and each slab's far face, which DFT holds as they are. r²SCAN+rVV10 in our DFT code (PAW, 480 eV, dipole correction) relaxed up to 6 Å on each side of the interface, and the same atoms of each slab alone, for up to three pairs of endings. The values are those of the pair with the highest work of separation less the cost of its two cuts, which is the potential's less what the bare slabs gain in DFT. That pair's bare substrate is then looked up in a table, made once beforehand, of the slabs that this library's calculations relaxed for the same cut of that face. The lowest in the same cell and on the same k-mesh is taken, unless one on another mesh, or in a smaller cell that tiles this one, is clearly lower. Any with more paired anions is passed over. Here that gives none that is over 0.05 J/m² lower than the search's own. The bare film is the search's own, and may not be its lowest. The film is then joined to the relaxed bare substrate again, as it is wherever under 0.5 J/m² of work is left. On that build the new cell ends 0.55 J/m² below the first, so it's reported, and its positions from the learned potential are that placing's. The single points of both bare slabs are then that build's too, as are the bulk runs that line the slabs up. HSE06's edges are from an earlier build, and keep the places that they have there against the middle of r²SCAN+rVV10's gap. Band edges are those of the unstrained bulk crystals in HSE06, plus any spin–orbit shift, lined up by the atoms' potentials in each slab's middle, and followed to the interface along any field there. The spin–orbit shifts of ZrSe₃ are from r²SCAN in VASP.", "check_against_measurements": {"summary": "The valence offsets were compared with published measurements on 103 pairs, whatever face was measured, and the conduction offsets on 40, many of them derived from measured gaps. They were 0.91 and 0.93 eV off (root mean square). Half of the valence offsets were within 0.38 eV, but 19 missed by over 1 eV, and the worst by 3.9 eV. Sorted afterwards, those with a face that is said to be made neutral by a partly filled plane, or with a warning of a field, did no better than predicting no change, and those with a gap of over 6 eV were about 1.2 eV off. The work and the dipole are unchecked. About a fifth of the library was added after this comparison: most of its magnets, ordered alloys and semimetals, every crystal of over 24 atoms, and those with Pr, Nd or a noble gas.", "properties": {"valence offset": {"bar": "missed, with a mean error in a change of 0.92 eV, against a bar of 0.35 and 1.76 for predicting no change", "least_change_taken_as_resolved": "0.95 eV"}, "conduction offset": {"bar": "missed, with a mean error in a change of 0.70 eV, against a bar of 0.35 and 1.42 for predicting no change", "least_change_taken_as_resolved": "0.95 eV"}}}, "known_limit": "Our DFT code often warns that a k-mesh, which is shifted off Γ, lacks the crystal's symmetry. For 107 bulk crystals with that warning, the HSE06 gaps were within 0.1 eV of VASP's. Its effect on the slabs is untested.", "warnings": ["Nothing tests how far the two crystals would react in time, or whether this interface could be grown. Other faces, endings or oxygen contents can give very different values."], "caution": "Some of these results are doubtful; see the notes after them.", "substrate": {"formula": "ZrSe3", "space_group": "P2_1/m", "lattice_lengths_A": [5.418, 3.761, 9.544], "face": "(001)", "cells_in_the_ending": 1, "outer_planes_before_relaxing": "Se₂, Zr at 1.7 Å, Se at 2.6 Å", "on_the_relaxed_bare_face": "each element's outermost atom lies at a depth of 0.0 Å for Se and 1.6 Å for Zr", "hse06_gap_eV": 0.94, "r2scan_rvv10_gap_without_spin_orbit_coupling_eV": 0.57, "spin_orbit_coupling_included": true, "bare_ionisation_energy_eV": 5.7, "bare_electron_affinity_eV": 4.76}, "film": {"formula": "SiO2", "space_group": "I-42d", "lattice_lengths_A": [4.886, 4.886, 7.298], "face": "(110)", "cells_in_the_ending": 1, "outer_planes_before_relaxing": "O, Si at 0.5 Å, O at 1.0 Å, O at 1.7 Å", "on_the_relaxed_bare_face": "each element's outermost atom lies at a depth of 0.0 Å for O and 1.2 Å for Si", "note": "The lattice lengths are the unstrained crystal's, and the bare levels the strained film's.", "hse06_gap_eV": 7.83, "r2scan_rvv10_gap_without_spin_orbit_coupling_eV": 6.54, "spin_orbit_coupling_included": false, "bare_ionisation_energy_eV": null, "bare_electron_affinity_eV": null}, "fit": "3 cells of SiO₂(110) on 4 of ZrSe₃(001), with [001] along [010], in 81.5 Å² and 195 atoms; the film is strained by +4.5% and +3.1% in the plane and −2.3% along its normal", "values": {"valence_offset_eV": null, "conduction_offset_eV": null, "work_of_separation_J_per_m2": null, "shortest_distance_across_A": 3.17, "interface_dipole_eV": null, "alignment": null}, "standard_errors": {}, "definitions": {"valence_offset_eV": "The film's valence edge less the substrate's.", "conduction_offset_eV": "The film's conduction edge less the substrate's.", "work_of_separation_J_per_m2": "The energy to part the interface into two relaxed slabs, with the film still strained.", "shortest_distance_across_A": "The shortest distance between an atom of the substrate and one of the film.", "interface_dipole_eV": "How far joining raises the film's levels against the substrate's, from where a common vacuum level puts them."}, "search": ["ZrSe₃ ends, before relaxing and in one cell of its face, in Se₂, Zr at 1.7 Å, Se at 2.6 Å", "SiO₂ ends, before relaxing and in one cell of its face, in O, Si at 0.5 Å, O at 1.0 Å, O at 1.7 Å"], "other_endings": [], "bonding": "shortest distance across 3.17 Å (O–Se, the film's atom first); contacts within 1.17 times their covalent radii and 0.7 Å of both atoms' shortest: none", "structure": {"cell_A": [[-7.522, 0.0, 0.0], [-3.761, -10.835, 0.0], [0.0, 0.0, 60.48]], "symbols": "Se Se Zr Se Se Zr Se Se Se Se Zr Se Se Zr Se Se Se Se Zr Se Se Zr Se Se Se Se Zr Se Se Zr Se Se Se Se Zr Se Se Zr Se Se Se Se Zr Se Se Zr Se Se Se Se Zr Se Se Zr Se Se Se Se Zr Se Se Zr Se Se Se Se Zr Se Se Zr Se Se Se Se Zr Se Se Zr Se Se Se Se Zr Se Se Zr Se Se Se Se Zr Se Se Zr Se Se O Si O O Si O O Si O O Si O O Si O O Si O O Si O O Si O O Si O O Si O O Si O O Si O O Si O O Si O O Si O O Si O O Si O O Si O O Si O O Si O O Si O O Si O O Si O O Si O O Si O O Si O O Si O O Si O O Si O O Si O O Si O O Si O O Si O", "substrate_atoms": 96, "positions_from_the_learned_potential_A": [[-6.58, -0.19, 7.6], [-6.59, -3.26, 7.62], [-4.7, -4.44, 9.25], [-4.7, -1.73, 10.23], [-6.58, -4.44, 11.23], [-6.58, -1.73, 12.21], [-4.7, -2.93, 13.82], [-4.7, -0.57, 13.88], [-6.58, -4.36, 17.06], [-6.58, -2.01, 17.11], [-4.7, -3.21, 18.72], [-4.7, -0.49, 19.69], [-6.58, -3.21, 20.71], [-6.58, -0.5, 21.68], [-4.7, -1.69, 23.28], [-4.7, -4.76, 23.34], [-6.58, -3.13, 26.52], [-6.58, -0.77, 26.58], [-4.7, -1.97, 28.18], [-4.7, -4.68, 29.15], [-6.58, -1.97, 30.17], [-6.58, -4.68, 31.14], [-4.7, -0.44, 32.77], [-4.7, -3.51, 32.78], [-2.82, -0.19, 7.6], [-2.83, -3.26, 7.62], [-8.47, -4.44, 9.25], [-0.94, -1.73, 10.23], [-2.82, -4.44, 11.23], [-2.82, -1.73, 12.21], [-8.46, -2.93, 13.82], [-0.94, -0.57, 13.88], [-2.82, -4.36, 17.06], [-2.82, -2.01, 17.11], [-8.46, -3.21, 18.72], [-0.94, -0.49, 19.69], [-2.82, -3.21, 20.71], [-2.82, -0.5, 21.68], [-0.94, -1.69, 23.28], [-8.46, -4.76, 23.34], [-2.82, -3.13, 26.52], [-2.82, -0.77, 26.58], [-0.94, -1.97, 28.18], [-8.46, -4.68, 29.15], [-2.82, -1.97, 30.17], [-2.82, -4.68, 31.14], [-0.94, -0.44, 32.76], [-8.46, -3.51, 32.78], [-6.58, -5.6, 7.6], [-6.59, -8.68, 7.62], [-4.7, -9.86, 9.25], [-4.7, -7.15, 10.23], [-6.58, -9.86, 11.23], [-6.58, -7.15, 12.21], [-4.7, -8.35, 13.82], [-4.7, -5.99, 13.88], [-6.58, -9.78, 17.06], [-6.58, -7.43, 17.11], [-4.7, -8.62, 18.72], [-4.7, -5.91, 19.69], [-6.58, -8.63, 20.71], [-6.58, -5.91, 21.68], [-4.7, -7.11, 23.28], [-4.7, -10.18, 23.34], [-6.58, -8.55, 26.52], [-6.58, -6.19, 26.58], [-4.7, -7.39, 28.18], [-4.7, -10.1, 29.15], [-6.58, -7.39, 30.17], [-6.58, -10.1, 31.14], [-4.7, -5.86, 32.77], [-4.7, -8.93, 32.78], [-2.82, -5.6, 7.6], [-10.35, -8.68, 7.62], [-8.47, -9.86, 9.25], [-8.46, -7.15, 10.23], [-10.34, -9.86, 11.23], [-2.82, -7.15, 12.21], [-8.46, -8.35, 13.82], [-8.46, -5.99, 13.88], [-10.34, -9.78, 17.06], [-2.82, -7.43, 17.11], [-8.46, -8.62, 18.72], [-8.46, -5.91, 19.69], [-10.34, -8.63, 20.71], [-2.82, -5.91, 21.68], [-8.46, -7.11, 23.28], [-8.46, -10.18, 23.34], [-10.34, -8.55, 26.52], [-2.82, -6.19, 26.58], [-8.46, -7.39, 28.18], [-8.46, -10.1, 29.15], [-2.82, -7.39, 30.17], [-10.34, -10.1, 31.14], [-8.46, -5.86, 32.77], [-8.46, -8.93, 32.78], [-7.17, -7.72, 52.88], [-7.95, -8.78, 52.15], [-7.48, -10.28, 51.83], [-9.39, -8.58, 51.45], [-2.75, -7.41, 50.76], [-5.55, -9.89, 50.14], [-3.66, -0.86, 49.62], [-8.33, -5.66, 49.02], [-7.38, -6.86, 48.49], [-5.49, -8.66, 47.84], [-6.42, -7.44, 47.32], [-9.25, -9.83, 46.8], [-7.37, -8.03, 46.15], [-8.3, -9.25, 45.63], [-7.37, -10.47, 45.11], [-9.25, -8.66, 44.47], [-2.66, -7.44, 43.95], [-5.49, -9.83, 43.43], [-3.61, -0.81, 42.78], [-8.3, -5.64, 42.26], [-7.37, -6.86, 41.74], [-5.49, -8.66, 41.09], [-6.42, -7.44, 40.57], [-9.27, -9.84, 40.08], [-7.51, -8.02, 39.51], [-8.48, -9.13, 38.87], [-7.6, -10.27, 38.14], [-9.63, -8.61, 37.85], [-2.85, -7.48, 36.96], [-6.0, -9.82, 36.09], [-3.83, -1.11, 36.13], [-7.55, -6.63, 35.99], [-6.62, -7.39, 37.16], [-7.17, -0.49, 52.88], [-7.95, -1.56, 52.15], [-7.48, -3.06, 51.83], [-1.86, -1.35, 51.45], [-2.75, -0.19, 50.76], [-5.55, -2.66, 50.14], [-7.42, -4.47, 49.62], [-4.57, -9.28, 49.02], [-11.14, -10.47, 48.49], [-5.49, -1.44, 47.84], [-6.42, -0.22, 47.32], [-1.73, -2.61, 46.8], [-7.37, -0.81, 46.15], [-0.78, -2.03, 45.63], [-7.37, -3.25, 45.11], [-1.73, -1.44, 44.47], [-2.66, -0.22, 43.95], [-5.49, -2.61, 43.43], [-7.37, -4.42, 42.78], [-4.54, -9.25, 42.26], [-11.14, -10.47, 41.74], [-5.49, -1.44, 41.09], [-6.42, -0.22, 40.57], [-1.75, -2.64, 39.92], [-7.33, -0.88, 39.4], [-0.87, -1.92, 38.76], [-7.66, -3.06, 37.87], [-1.8, -1.03, 37.77], [-2.9, -0.12, 37.04], [-5.73, -2.9, 36.1], [-7.38, -5.02, 36.03], [-5.74, -8.22, 36.01], [-6.64, -7.44, 34.84], [-3.41, -4.11, 52.88], [-4.19, -5.17, 52.15], [-3.72, -6.67, 51.83], [-5.63, -4.96, 51.45], [-6.51, -3.8, 50.76], [-9.31, -6.27, 50.14], [-3.66, -8.08, 49.62], [-4.57, -2.05, 49.02], [-3.62, -3.25, 48.49], [-9.25, -5.05, 47.84], [-2.66, -3.83, 47.32], [-5.49, -6.22, 46.8], [-3.61, -4.42, 46.15], [-4.54, -5.64, 45.63], [-3.61, -6.86, 45.11], [-5.49, -5.05, 44.47], [-6.42, -3.83, 43.95], [-9.25, -6.22, 43.43], [-3.61, -8.03, 42.78], [-4.54, -2.03, 42.26], [-3.61, -3.25, 41.74], [-9.25, -5.05, 41.09], [-2.66, -3.83, 40.57], [-5.42, -6.35, 39.93], [-3.67, -4.39, 39.47], [-4.58, -5.53, 38.81], [-3.56, -6.46, 37.99], [-5.66, -4.76, 37.93], [-6.65, -3.94, 36.98], [-9.15, -6.92, 36.03], [-4.12, -8.02, 36.05], [-4.14, -2.68, 36.16], [-3.1, -3.79, 36.27]], "relaxed_positions_A": [[-6.58, -0.19, 7.6], [-6.59, -3.26, 7.62], [-4.7, -4.44, 9.25], [-4.7, -1.73, 10.23], [-6.58, -4.44, 11.23], [-6.58, -1.73, 12.21], [-4.7, -2.93, 13.82], [-4.7, -0.57, 13.88], [-6.58, -4.36, 17.06], [-6.58, -2.01, 17.11], [-4.7, -3.21, 18.72], [-4.7, -0.49, 19.69], [-6.58, -3.21, 20.71], [-6.58, -0.5, 21.68], [-4.7, -1.69, 23.28], [-4.7, -4.76, 23.34], [-6.58, -3.13, 26.52], [-6.58, -0.77, 26.58], [-4.7, -1.97, 28.18], [-4.7, -4.67, 29.17], [-6.59, -1.97, 30.17], [-6.58, -4.66, 31.16], [-4.72, -0.45, 32.74], [-4.67, -3.47, 32.83], [-2.82, -0.19, 7.6], [-2.83, -3.26, 7.62], [-8.47, -4.44, 9.25], [-0.94, -1.73, 10.23], [-2.82, -4.44, 11.23], [-2.82, -1.73, 12.21], [-8.46, -2.93, 13.82], [-0.94, -0.57, 13.88], [-2.82, -4.36, 17.06], [-2.82, -2.01, 17.11], [-8.46, -3.21, 18.72], [-0.94, -0.49, 19.69], [-2.82, -3.21, 20.71], [-2.82, -0.5, 21.68], [-0.94, -1.69, 23.28], [-8.46, -4.76, 23.34], [-2.82, -3.13, 26.52], [-2.82, -0.77, 26.58], [-0.94, -1.97, 28.18], [-8.45, -4.68, 29.16], [-2.82, -1.96, 30.17], [-2.81, -4.65, 31.15], [-0.96, -0.42, 32.79], [-8.45, -3.5, 32.81], [-6.58, -5.6, 7.6], [-6.59, -8.68, 7.62], [-4.7, -9.86, 9.25], [-4.7, -7.15, 10.23], [-6.58, -9.86, 11.23], [-6.58, -7.15, 12.21], [-4.7, -8.35, 13.82], [-4.7, -5.99, 13.88], [-6.58, -9.78, 17.06], [-6.58, -7.43, 17.11], [-4.7, -8.62, 18.72], [-4.7, -5.91, 19.69], [-6.58, -8.63, 20.71], [-6.58, -5.91, 21.68], [-4.7, -7.11, 23.28], [-4.7, -10.18, 23.34], [-6.58, -8.55, 26.52], [-6.58, -6.19, 26.58], [-4.7, -7.39, 28.18], [-4.71, -10.09, 29.14], [-6.58, -7.38, 30.18], [-6.59, -10.09, 31.14], [-4.68, -5.81, 32.79], [-4.7, -8.92, 32.73], [-2.82, -5.6, 7.6], [-10.35, -8.68, 7.62], [-8.47, -9.86, 9.25], [-8.46, -7.15, 10.23], [-10.34, -9.86, 11.23], [-2.82, -7.15, 12.21], [-8.46, -8.35, 13.82], [-8.46, -5.99, 13.88], [-10.34, -9.78, 17.06], [-2.82, -7.43, 17.11], [-8.46, -8.62, 18.72], [-8.46, -5.91, 19.69], [-10.34, -8.63, 20.71], [-2.82, -5.91, 21.68], [-8.46, -7.11, 23.28], [-8.46, -10.18, 23.34], [-10.34, -8.55, 26.52], [-2.82, -6.19, 26.58], [-8.46, -7.39, 28.18], [-8.47, -10.09, 29.14], [-2.82, -7.38, 30.17], [-10.35, -10.1, 31.12], [-8.47, -5.84, 32.75], [-8.49, -8.94, 32.77], [-7.17, -7.77, 52.86], [-7.96, -8.83, 52.13], [-7.48, -10.33, 51.81], [-9.39, -8.62, 51.43], [-2.76, -7.46, 50.74], [-5.55, -9.93, 50.12], [-3.67, -0.91, 49.6], [-8.33, -5.71, 49.0], [-7.38, -6.91, 48.47], [-5.49, -8.71, 47.82], [-6.42, -7.49, 47.3], [-9.26, -9.88, 46.78], [-7.37, -8.08, 46.13], [-8.3, -9.3, 45.61], [-7.38, -10.52, 45.09], [-9.26, -8.71, 44.44], [-2.66, -7.49, 43.92], [-5.5, -9.88, 43.41], [-3.61, -0.86, 42.76], [-8.3, -5.69, 42.24], [-7.38, -6.91, 41.72], [-5.49, -8.71, 41.07], [-6.42, -7.49, 40.55], [-9.26, -9.89, 40.07], [-7.5, -8.09, 39.48], [-8.49, -9.18, 38.85], [-7.66, -10.32, 38.06], [-9.65, -8.62, 37.87], [-2.84, -7.49, 36.96], [-5.97, -9.83, 36.11], [-3.77, -1.14, 36.02], [-7.51, -6.63, 36.01], [-6.55, -7.38, 37.17], [-7.17, -0.54, 52.86], [-7.96, -1.61, 52.13], [-7.48, -3.11, 51.81], [-1.87, -1.4, 51.43], [-2.76, -0.23, 50.74], [-5.55, -2.71, 50.12], [-7.43, -4.52, 49.6], [-4.57, -9.32, 49.0], [-11.14, -10.52, 48.47], [-5.49, -1.49, 47.82], [-6.42, -0.27, 47.3], [-1.74, -2.66, 46.78], [-7.37, -0.86, 46.13], [-0.78, -2.07, 45.61], [-7.38, -3.3, 45.09], [-1.73, -1.49, 44.44], [-2.66, -0.27, 43.92], [-5.5, -2.66, 43.41], [-7.37, -4.47, 42.76], [-4.54, -9.3, 42.24], [-11.14, -10.52, 41.72], [-5.49, -1.49, 41.07], [-6.42, -0.27, 40.55], [-1.75, -2.69, 39.91], [-7.34, -0.92, 39.37], [-0.89, -1.95, 38.74], [-7.7, -3.08, 37.83], [-1.84, -1.07, 37.78], [-2.9, -0.16, 37.0], [-5.75, -2.85, 36.1], [-7.33, -5.02, 35.99], [-5.69, -8.23, 36.02], [-6.61, -7.46, 34.86], [-3.41, -4.16, 52.86], [-4.2, -5.22, 52.13], [-3.72, -6.72, 51.81], [-5.63, -5.01, 51.43], [-6.52, -3.85, 50.74], [-9.31, -6.32, 50.12], [-3.67, -8.13, 49.6], [-4.57, -2.1, 49.0], [-3.62, -3.3, 48.47], [-9.26, -5.1, 47.82], [-2.66, -3.88, 47.3], [-5.5, -6.27, 46.78], [-3.61, -4.47, 46.13], [-4.54, -5.69, 45.61], [-3.62, -6.91, 45.09], [-5.49, -5.1, 44.44], [-6.42, -3.88, 43.92], [-9.26, -6.27, 43.41], [-3.61, -8.08, 42.76], [-4.54, -2.07, 42.24], [-3.62, -3.3, 41.72], [-9.26, -5.1, 41.07], [-2.66, -3.88, 40.55], [-5.44, -6.38, 39.91], [-3.67, -4.42, 39.44], [-4.6, -5.55, 38.79], [-3.57, -6.47, 37.96], [-5.66, -4.74, 37.92], [-6.64, -3.92, 36.96], [-9.11, -6.92, 36.07], [-4.08, -8.03, 36.03], [-4.15, -2.71, 35.93], [-3.15, -3.85, 35.97]], "largest_force_eV_per_A": 0.034}, "notes_on_the_results": {"warnings": ["The joined cell has rearranged, moving an atom of O in SiO₂ by 2.8 Å, and another search could end elsewhere.", "Alone, the slab of SiO₂ has rearranged, moving an atom of O by 2.7 Å, much as in the joined cell. Its bare levels are that slab's, and the work is measured against it.", "The comparison with measurements had each search's own bare slabs and joined cell, so it doesn't test a work that is found this way."], "why_null": "Values of work_of_separation_J_per_m2, bare_ionisation_energy_eV, bare_electron_affinity_eV, valence_offset_eV, conduction_offset_eV, interface_dipole_eV and alignment that aren't known to be sound are left out."}, "run_times": ["structure search with the learned potential PET-MAD and D3 (195 atoms): 601 s on 16 vCPUs (AMD EPYC).", "r²SCAN+rVV10 potentials and edges of a bulk crystal in our DFT code, 2 runs (6 to 8 atoms): 6 to 10 s each on 16 vCPUs (AMD EPYC).", "HSE06 band edges of a bulk crystal in our DFT code, 2 runs (6 to 8 atoms): 8 to 9 s each on 16 vCPUs (AMD EPYC).", "r²SCAN+rVV10 relaxation of a slab in our DFT code, 3 runs (96 to 195 atoms): 102 to 450 s each on 16 vCPUs (AMD EPYC).", "r²SCAN+rVV10 single point of a slab in our DFT code, 3 runs (96 to 195 atoms): 45 to 373 s each on 16 vCPUs (AMD EPYC).", "r²SCAN+rVV10 single point of a slab in our DFT code, 2 runs (195 atoms): 171 s each on 16 vCPUs (AMD EPYC).", "r²SCAN+rVV10 single point of a slab in our DFT code, 2 runs (96 to 99 atoms): 45 to 164 s each on 8 vCPUs (AMD EPYC).", "potentials and band edges of a bulk crystal in our DFT code, in r²SCAN+rVV10, 2 runs (6 to 8 atoms): 9 to 12 s each on 16 vCPUs (AMD EPYC, Intel Xeon).", "search of a film's placings with the learned potential PET-MAD and D3 (195 atoms): 104 s on 16 vCPUs (AMD EPYC).", "r²SCAN+rVV10 relaxation of a slab in our DFT code (195 atoms): 420 s on 16 vCPUs (AMD EPYC).", "HSE06 band edges of ZrSe₃, at listed points and over the zone, in our DFT code (8 atoms): 13 s on 16 vCPUs (AMD EPYC).", "HSE06 band edges of SiO₂, at listed points and over the zone, in our DFT code (6 atoms): 9 s on 16 vCPUs (AMD EPYC)."]}